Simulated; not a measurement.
{"formula": "La2Si2O7", "space_group": "P1", "property": "Raman spectrum", "method": {"name": "harmonic modes at Γ, from force constants, Born charges and Raman tensors by perturbation theory in r²SCAN, with Placzek's formula for a powder's areas at 532 nm and 300 K, off resonance", "program": "The DFT code, with our own scripts for the modes, their symmetries and their areas", "known_error": "In our tests on 40 insulators, half of 110 measured Raman lines were met within 1.4%, and nine in ten within 7%; the line of largest area was the one that is measured strongest in 8 of 10 crystals (whose spectra we took from memory), and no efficiency was set against a measured one."}, "notes": ["Strongest means of largest area. Widths aren't calculated, and a narrow line may stand taller.", "Only a few kinds of bond are examined in naming a mode's motion, so it may also stretch others.", "Stability away from Γ wasn't calculated.", "The remaining notes are on the crystal's structure and ground state.", "The gap in r²SCAN is typically 20 to 30% too narrow, by our tests."], "caution": "Some of these results are doubtful; see the notes after them.", "structure": {"cell": {"a": 6.768, "b": 6.952, "c": 6.988, "alpha": 63.68, "beta": 88.03, "gamma": 88.82}, "sites": [["La", "1a", 0, 0, 0], ["La", "1a", 0.0624, 0.5271, 0.481], ["La", "1a", 0.3081, 0.003, 0.4921], ["La", "1a", 0.5745, 0.4412, 0.8538], ["Si", "1a", 0.1111, 0.4818, 0.9661], ["Si", "1a", 0.4614, 0.8725, 0.0539], ["Si", "1a", 0.5766, 0.4371, 0.3561], ["Si", "1a", 0.8082, 0.0183, 0.497], ["O", "1a", 0.0267, 0.6077, 0.0987], ["O", "1a", 0.2397, 0.6227, 0.7421], ["O", "1a", 0.2565, 0.2794, 0.0967], ["O", "1a", 0.3138, 0.9631, 0.857], ["O", "1a", 0.3205, 0.8202, 0.2652], ["O", "1a", 0.3667, 0.3552, 0.4779], ["O", "1a", 0.5556, 0.6257, 0.107], ["O", "1a", 0.6385, 0.0407, 0.01], ["O", "1a", 0.6437, 0.8488, 0.6441], ["O", "1a", 0.6755, 0.2317, 0.3233], ["O", "1a", 0.7085, 0.5079, 0.4982], ["O", "1a", 0.9316, 0.3906, 0.874], ["O", "1a", 0.9541, 0.9165, 0.3747], ["O", "1a", 0.9636, 0.1155, 0.6073]], "relaxed_in": "r²SCAN", "starting_structure": "a guess, made by putting other elements into another crystal's structure, and relaxing or resizing it with learned potentials"}, "values": {"lines_allowed_by_symmetry": 63, "strongest_line_cm-1": 352, "strongest_line_percent_of_area": 8, "strongest_line_efficiency_1e-9_per_cm_per_sr": 16, "total_efficiency_1e-9_per_cm_per_sr": 220, "lines": [{"frequency_cm-1": 51, "symmetry": "A", "area_percent_of_strongest": 58, "kinetic_energy_and_motion": "La 82%"}, {"frequency_cm-1": 71, "symmetry": "A", "area_percent_of_strongest": 41, "kinetic_energy_and_motion": "La 79%, O 17%"}, {"frequency_cm-1": 90, "symmetry": "A", "area_percent_of_strongest": 4, "kinetic_energy_and_motion": "La 90%"}, {"frequency_cm-1": 102, "symmetry": "A", "area_percent_of_strongest": 4, "kinetic_energy_and_motion": "La 84%"}, {"frequency_cm-1": 107, "symmetry": "A", "area_percent_of_strongest": 7, "kinetic_energy_and_motion": "La 79%"}, {"frequency_cm-1": 121, "symmetry": "A", "area_percent_of_strongest": 13, "kinetic_energy_and_motion": "La 66%, O 25%"}, {"frequency_cm-1": 126, "symmetry": "A", "area_percent_of_strongest": 14, "kinetic_energy_and_motion": "La 75%, O 17%"}, {"frequency_cm-1": 140, "symmetry": "A", "area_percent_of_strongest": 11, "kinetic_energy_and_motion": "La 65%, O 23%"}, {"frequency_cm-1": 143, "symmetry": "A", "area_percent_of_strongest": 16, "kinetic_energy_and_motion": "O 47%, La 39%"}, {"frequency_cm-1": 160, "symmetry": "A", "area_percent_of_strongest": 15, "kinetic_energy_and_motion": "La 46%, O 43%"}, {"frequency_cm-1": 167, "symmetry": "A", "area_percent_of_strongest": 14, "kinetic_energy_and_motion": "O 58%, La 31%"}, {"frequency_cm-1": 175, "symmetry": "A", "area_percent_of_strongest": 17, "kinetic_energy_and_motion": "O 74%, La 20%"}, {"frequency_cm-1": 183, "symmetry": "A", "area_percent_of_strongest": 16, "kinetic_energy_and_motion": "O 64%, La 26%; stretches La–O"}, {"frequency_cm-1": 189, "symmetry": "A", "area_percent_of_strongest": 23, "kinetic_energy_and_motion": "O 58%, La 36%"}, {"frequency_cm-1": 194, "symmetry": "A", "area_percent_of_strongest": 31, "kinetic_energy_and_motion": "O 74%, Si 16%"}, {"frequency_cm-1": 206, "symmetry": "A", "area_percent_of_strongest": 18, "kinetic_energy_and_motion": "O 71%, La 22%; bends Si₃O₁₀ groups"}, {"frequency_cm-1": 208, "symmetry": "A", "area_percent_of_strongest": 22, "kinetic_energy_and_motion": "O 71%, Si 18%"}, {"frequency_cm-1": 212, "symmetry": "A", "area_percent_of_strongest": 29, "kinetic_energy_and_motion": "O 67%, La 20%; stretches La–O"}, {"frequency_cm-1": 214, "symmetry": "A", "area_percent_of_strongest": 22, "kinetic_energy_and_motion": "O 69%, La 18%; stretches La–O"}, {"frequency_cm-1": 220, "symmetry": "A", "area_percent_of_strongest": 19, "kinetic_energy_and_motion": "O 67%, La 17%, Si 16%; stretches La–O"}, {"frequency_cm-1": 225, "symmetry": "A", "area_percent_of_strongest": 13, "kinetic_energy_and_motion": "O 63%, La 20%, Si 17%; stretches La–O"}, {"frequency_cm-1": 236, "symmetry": "A", "area_percent_of_strongest": 21, "kinetic_energy_and_motion": "O 85%; stretches La–O"}, {"frequency_cm-1": 245, "symmetry": "A", "area_percent_of_strongest": 24, "kinetic_energy_and_motion": "O 89%; turns SiO₄ groups"}, {"frequency_cm-1": 247, "symmetry": "A", "area_percent_of_strongest": 12, "kinetic_energy_and_motion": "O 76%; stretches La–O"}, {"frequency_cm-1": 263, "symmetry": "A", "area_percent_of_strongest": 17, "kinetic_energy_and_motion": "O 85%; stretches La–O"}, {"frequency_cm-1": 273, "symmetry": "A", "area_percent_of_strongest": 50, "kinetic_energy_and_motion": "O 76%; bends Si₃O₁₀ groups"}, {"frequency_cm-1": 278, "symmetry": "A", "area_percent_of_strongest": 45, "kinetic_energy_and_motion": "O 82%; bends Si₃O₁₀ groups"}, {"frequency_cm-1": 282, "symmetry": "A", "area_percent_of_strongest": 40, "kinetic_energy_and_motion": "O 74%, Si 21%; bends Si₃O₁₀ groups"}, {"frequency_cm-1": 323, "symmetry": "A", "area_percent_of_strongest": 23, "kinetic_energy_and_motion": "O 89%; bends Si₃O₁₀ groups"}, {"frequency_cm-1": 330, "symmetry": "A", "area_percent_of_strongest": 72, "kinetic_energy_and_motion": "O 92%; bends Si₃O₁₀ groups"}, {"frequency_cm-1": 352, "symmetry": "A", "area_percent_of_strongest": 100, "kinetic_energy_and_motion": "O 86%; bends Si₃O₁₀ groups"}, {"frequency_cm-1": 363, "symmetry": "A", "area_percent_of_strongest": 19, "kinetic_energy_and_motion": "O 78%, Si 20%; bends Si₃O₁₀ groups"}, {"frequency_cm-1": 383, "symmetry": "A", "area_percent_of_strongest": 73, "kinetic_energy_and_motion": "O 95%; bends Si₃O₁₀ groups"}, {"frequency_cm-1": 398, "symmetry": "A", "area_percent_of_strongest": 25, "kinetic_energy_and_motion": "O 90%; bends SiO₄ groups"}, {"frequency_cm-1": 414, "symmetry": "A", "area_percent_of_strongest": 10, "kinetic_energy_and_motion": "O 79%, Si 19%; bends Si₃O₁₀ groups"}, {"frequency_cm-1": 423, "symmetry": "A", "area_percent_of_strongest": 7, "kinetic_energy_and_motion": "O 78%, Si 21%; bends Si₃O₁₀ groups"}, {"frequency_cm-1": 435, "symmetry": "A", "area_percent_of_strongest": 9, "kinetic_energy_and_motion": "O 81%, Si 18%; bends Si₃O₁₀ groups"}, {"frequency_cm-1": 460, "symmetry": "A", "area_percent_of_strongest": 7, "kinetic_energy_and_motion": "O 82%, Si 17%; bends Si₃O₁₀ groups"}, {"frequency_cm-1": 480, "symmetry": "A", "area_percent_of_strongest": 17, "kinetic_energy_and_motion": "O 78%, Si 21%; bends Si₃O₁₀ groups"}, {"frequency_cm-1": 482, "symmetry": "A", "area_percent_of_strongest": 11, "kinetic_energy_and_motion": "O 81%, Si 18%; bends Si₃O₁₀ groups"}, {"frequency_cm-1": 493, "symmetry": "A", "area_percent_of_strongest": 11, "kinetic_energy_and_motion": "O 79%, Si 20%; bends SiO₄ groups"}, {"frequency_cm-1": 509, "symmetry": "A", "area_percent_of_strongest": 5, "kinetic_energy_and_motion": "O 76%, Si 24%; bends Si₃O₁₀ groups"}, {"frequency_cm-1": 518, "symmetry": "A", "area_percent_of_strongest": 13, "kinetic_energy_and_motion": "O 80%, Si 19%; bends Si₃O₁₀ groups"}, {"frequency_cm-1": 524, "symmetry": "A", "area_percent_of_strongest": 9, "kinetic_energy_and_motion": "O 70%, Si 29%; bends Si₃O₁₀ groups"}, {"frequency_cm-1": 532, "symmetry": "A", "area_percent_of_strongest": 3, "kinetic_energy_and_motion": "O 74%, Si 25%; bends SiO₄ groups"}, {"frequency_cm-1": 539, "symmetry": "A", "area_percent_of_strongest": 4, "kinetic_energy_and_motion": "O 76%, Si 23%; bends SiO₄ groups"}, {"frequency_cm-1": 563, "symmetry": "A", "area_percent_of_strongest": 7, "kinetic_energy_and_motion": "O 80%, Si 19%; bends Si₃O₁₀ groups"}, {"frequency_cm-1": 659, "symmetry": "A", "area_percent_of_strongest": 13, "kinetic_energy_and_motion": "Si 55%, O 44%; stretches Si–O"}, {"frequency_cm-1": 699, "symmetry": "A", "area_percent_of_strongest": 35, "kinetic_energy_and_motion": "O 64%, Si 36%; stretches Si–O symmetrically"}, {"frequency_cm-1": 814, "symmetry": "A", "area_percent_of_strongest": 8, "kinetic_energy_and_motion": "O 73%, Si 27%; stretches Si–O"}, {"frequency_cm-1": 818, "symmetry": "A", "area_percent_of_strongest": 6, "kinetic_energy_and_motion": "O 64%, Si 36%; stretches Si–O antisymmetrically"}, {"frequency_cm-1": 832, "symmetry": "A", "area_percent_of_strongest": 16, "kinetic_energy_and_motion": "O 88%; stretches Si–O"}, {"frequency_cm-1": 846, "symmetry": "A", "area_percent_of_strongest": 20, "kinetic_energy_and_motion": "O 72%, Si 28%; stretches Si–O"}, {"frequency_cm-1": 880, "symmetry": "A", "area_percent_of_strongest": 27, "kinetic_energy_and_motion": "O 76%, Si 24%; stretches Si–O"}, {"frequency_cm-1": 885, "symmetry": "A", "area_percent_of_strongest": 16, "kinetic_energy_and_motion": "O 63%, Si 37%; stretches Si–O antisymmetrically"}, {"frequency_cm-1": 897, "symmetry": "A", "area_percent_of_strongest": 9, "kinetic_energy_and_motion": "O 78%, Si 21%; stretches Si–O antisymmetrically"}, {"frequency_cm-1": 909, "symmetry": "A", "area_percent_of_strongest": 7, "kinetic_energy_and_motion": "O 81%, Si 19%; stretches Si–O"}, {"frequency_cm-1": 933, "symmetry": "A", "area_percent_of_strongest": 7, "kinetic_energy_and_motion": "O 62%, Si 38%; stretches Si–O"}, {"frequency_cm-1": 941, "symmetry": "A", "area_percent_of_strongest": 33, "kinetic_energy_and_motion": "O 59%, Si 41%; stretches Si–O antisymmetrically"}, {"frequency_cm-1": 947, "symmetry": "A", "area_percent_of_strongest": 29, "kinetic_energy_and_motion": "O 54%, Si 46%; stretches Si–O antisymmetrically"}, {"frequency_cm-1": 964, "symmetry": "A", "area_percent_of_strongest": 20, "kinetic_energy_and_motion": "O 56%, Si 43%; stretches Si–O antisymmetrically"}, {"frequency_cm-1": 982, "symmetry": "A", "area_percent_of_strongest": 24, "kinetic_energy_and_motion": "O 60%, Si 40%; stretches Si–O"}, {"frequency_cm-1": 1002, "symmetry": "A", "area_percent_of_strongest": 12, "kinetic_energy_and_motion": "O 60%, Si 40%; stretches Si–O"}], "optical_modes_by_where_symmetry_allows_them": {"Raman and infrared": "63A"}, "mean_electronic_permittivity": 3.42}, "ground_state": {"method": "r²SCAN", "program": "dft", "energy_above_hull_meV_per_atom": 18, "magnetic_order": "none"}, "notes_on_the_results": {"notes": ["The line at 383 cm⁻¹ is 73% as strong as the strongest, so the calculation's error could make them change places.", "In the vibration at 352 cm⁻¹, with the largest move of an atom taken as 0.1 Å, the first-order changes of length include −0.05 to +0.09 Å for La–O (2.36 to 2.80 Å long, and changing most at 2.45).", "Polar modes are given at their transverse frequencies, with only the Raman area that is scattered within about 15 cm⁻¹ of those. Their longitudinal and oblique waves scatter at other frequencies, up to 1060 cm⁻¹, and are left out of the lines, the total and the shares.", "The remaining notes are on the crystal's structure and ground state.", "The crystal lies 18 meV per atom above another structure of this formula, in space group P4_1."]}, "run_times": {"this_property": ["r²SCAN DFPT Γ-point phonons, permittivity and Born charges with their ground state (22 atoms, 36 k-points, further k-points of its own for the field's response): 75 s on 16 vCPUs (AMD EPYC).", "r²SCAN DFPT Raman tensors and χ⁽²⁾ with their ground state (22 atoms, 3×3×3 k-mesh, further k-points of its own for the field's response): 96 s on 16 vCPUs (AMD EPYC).", "Together these used 46 vCPU-minutes."]}}